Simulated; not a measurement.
{"material": "C2/c Nb₂O₅(100) on Fm-3m SrCl₂(111)", "family": "junctions of semiconductors and insulators", "design": {"substrate": "SrCl2", "film": "Nb2O5", "fit": 1}, "method": "One abrupt interface between two stoichiometric slabs in vacuum, at 0 K, with the film strained to the substrate. Indices are on the axes of each space group's standard setting. Each crystal was relaxed beforehand in r²SCAN+rVV10 in VASP. The learned potential PET-MAD ranked its faces and endings, and with D3 chose the arrangement, and but for magnetic metals and some other magnets set the film's thinning and inner displacements and each slab's far face, which DFT holds as they are. r²SCAN+rVV10 in our DFT code (PAW, 480 eV, dipole correction) relaxed up to 6 Å on each side of the interface, and the same atoms of each slab alone, for up to three pairs of endings. The values are those of the pair with the highest work of separation less the cost of its two cuts, which is the potential's less what the bare slabs gain in DFT. Band edges are those of the unstrained bulk crystals in HSE06, plus any spin–orbit shift from r²SCAN in VASP, lined up by the atoms' potentials in each slab's middle, and followed to the interface along any field there.", "check_against_measurements": {"summary": "The valence offsets were compared with published measurements on 103 pairs, whatever face was measured, and the conduction offsets on 40, many of them derived from measured gaps. They were 0.91 and 0.93 eV off (root mean square). Half of the valence offsets were within 0.38 eV, but 19 missed by over 1 eV, and the worst by 3.9 eV. Sorted afterwards, those with a face that is said to be made neutral by a partly filled plane, or with a warning of a field, did no better than predicting no change, and those with a gap of over 6 eV were about 1.2 eV off. The work and the dipole are unchecked. About a fifth of the library was added after this comparison: most of its magnets, ordered alloys and semimetals, every crystal of over 24 atoms, and those with Pr, Nd or a noble gas.", "properties": {"valence offset": {"bar": "missed, with a mean error in a change of 0.92 eV, against a bar of 0.35 and 1.76 for predicting no change", "least_change_taken_as_resolved": "0.95 eV"}, "conduction offset": {"bar": "missed, with a mean error in a change of 0.70 eV, against a bar of 0.35 and 1.42 for predicting no change", "least_change_taken_as_resolved": "0.95 eV"}}}, "known_limit": "Our DFT code often warns that a k-mesh, which is shifted off Γ, lacks the crystal's symmetry. For 107 bulk crystals with that warning, the HSE06 gaps were within 0.1 eV of VASP's. Its effect on the slabs is untested.", "warnings": ["Nothing tests how far the two crystals would react in time, or whether this interface could be grown. Other faces, endings or oxygen contents can give very different values."], "caution": "Some of these results are doubtful; see the notes after them.", "substrate": {"formula": "SrCl2", "space_group": "Fm-3m", "lattice_lengths_A": [6.962, 6.962, 6.962], "face": "(111)", "cells_in_the_ending": 1, "outer_planes_before_relaxing": "Cl, Sr at 1.0 Å, Cl at 2.0 Å", "on_the_relaxed_bare_face": "each element's outermost atom lies at a depth of 0.0 Å for Cl and 1.1 Å for Sr", "hse06_gap_eV": 6.65, "r2scan_rvv10_gap_without_spin_orbit_coupling_eV": 5.85, "spin_orbit_coupling_included": true, "bare_ionisation_energy_eV": 7.99, "bare_electron_affinity_eV": 1.35}, "film": {"formula": "Nb2O5", "space_group": "C2/c", "lattice_lengths_A": [12.77, 4.868, 5.545], "face": "(100)", "cells_in_the_ending": 1, "outer_planes_before_relaxing": "O₂, Nb₂ at 0.8 Å, O₂ at 1.2 Å, O₂ at 2.5 Å", "on_the_relaxed_bare_face": "each element's outermost atom lies at a depth of 0.0 Å for O and 0.7 Å for Nb", "note": "The lattice lengths are the unstrained crystal's, and the bare levels the strained film's.", "hse06_gap_eV": 4.11, "r2scan_rvv10_gap_without_spin_orbit_coupling_eV": 3.09, "spin_orbit_coupling_included": true, "bare_ionisation_energy_eV": 8.67, "bare_electron_affinity_eV": 4.56}, "fit": "3 cells of Nb₂O₅(100) on 4 of SrCl₂(111), with [010] along [10-1], in 84.0 Å² and 186 atoms; the film is strained by +2.5% and +1.1% in the plane and −1.3% along its normal", "values": {"valence_offset_eV": -0.62, "conduction_offset_eV": -3.16, "work_of_separation_J_per_m2": 0.51, "shortest_distance_across_A": 2.68, "interface_dipole_eV": 0.06, "alignment": "staggered (type II), with the lower conduction edge in Nb₂O₅ and the higher valence edge in SrCl₂"}, "standard_errors": {}, "definitions": {"valence_offset_eV": "The film's valence edge less the substrate's.", "conduction_offset_eV": "The film's conduction edge less the substrate's.", "work_of_separation_J_per_m2": "The energy to part the interface into two relaxed slabs, with the film still strained.", "shortest_distance_across_A": "The shortest distance between an atom of the substrate and one of the film.", "interface_dipole_eV": "How far joining raises the film's levels against the substrate's, from where a common vacuum level puts them."}, "search": ["the learned potential PET-MAD, with D3's dispersion, relaxed 32 placings, and has a work of separation of 0.51 J/m² for this one", "SrCl₂ ends, before relaxing and in one cell of its face, in Cl, Sr at 1.0 Å, Cl at 2.0 Å", "Nb₂O₅ ends, before relaxing and in one cell of its face, in O₂, Nb₂ at 0.8 Å, O₂ at 1.2 Å, O₂ at 2.5 Å"], "other_endings": [], "bonding": "shortest distance across 2.68 Å (O–Sr, the film's atom first); contacts within 1.17 times their covalent radii and 0.7 Å of both atoms' shortest: O–Sr 7.1 per nm² at 2.68–3.03 Å, Nb–Cl 4.8 per nm² at 2.70–2.79 Å", "structure": {"cell_A": [[4.923, 0.0, 0.0], [0.0, 17.054, 0.0], [0.0, 0.0, 50.4]], "symbols": "Cl Sr Cl Cl Sr Cl Cl Sr Cl Cl Sr Cl Cl Sr Cl Cl Sr Cl Cl Sr Cl Cl Sr Cl Cl Sr Cl Cl Sr Cl Cl Sr Cl Cl Sr Cl Cl Sr Cl Cl Sr Cl Cl Sr Cl Cl Sr Cl Cl Sr Cl Cl Sr Cl Cl Sr Cl Cl Sr Cl O O Nb Nb O O O O O O Nb Nb O O O O Nb Nb O O O O O O Nb Nb O O O O Nb Nb O O O O O O Nb Nb O O O O Nb Nb O O O O O O Nb Nb O O O O Nb Nb O O O O O O Nb Nb O O O O Nb Nb O O O O O O Nb Nb O O O O Nb Nb O O O O O O Nb Nb O O O O Nb Nb O O O O O O Nb Nb O O O O Nb Nb O O O O O O Nb Nb O O", "substrate_atoms": 60, "positions_from_the_learned_potential_A": [[2.46, 1.42, 6.56], [4.92, 2.84, 7.66], [0.0, 0.0, 8.66], [4.92, 2.84, 10.66], [0.0, 0.0, 11.66], [2.46, 1.42, 12.66], [0.0, 0.0, 14.67], [2.46, 1.42, 15.68], [0.0, 2.84, 16.68], [2.46, 1.42, 18.69], [0.0, 2.84, 19.7], [0.03, 0.02, 20.62], [0.02, 2.82, 22.71], [0.14, 0.02, 23.63], [2.68, 1.2, 24.8], [0.0, 5.69, 6.56], [2.46, 7.1, 7.66], [2.46, 4.26, 8.66], [2.46, 7.1, 10.66], [2.46, 4.26, 11.66], [4.92, 5.68, 12.66], [2.46, 4.26, 14.67], [0.0, 5.68, 15.68], [2.46, 7.11, 16.68], [0.0, 5.68, 18.69], [2.46, 7.11, 19.7], [2.47, 4.24, 20.72], [2.39, 7.13, 22.62], [2.41, 4.21, 23.84], [4.86, 5.83, 24.46], [2.46, 9.95, 6.56], [4.92, 11.37, 7.66], [0.0, 8.53, 8.66], [4.92, 11.37, 10.66], [0.0, 8.53, 11.66], [2.46, 9.95, 12.66], [0.0, 8.53, 14.67], [2.46, 9.95, 15.68], [0.0, 11.37, 16.68], [2.46, 9.95, 18.69], [0.0, 11.37, 19.7], [4.9, 8.54, 20.62], [4.91, 11.35, 22.71], [4.82, 8.56, 23.63], [2.29, 9.75, 24.79], [0.0, 14.21, 6.56], [2.46, 15.63, 7.66], [2.46, 12.79, 8.66], [2.46, 15.63, 10.66], [2.46, 12.79, 11.66], [4.92, 14.21, 12.66], [2.46, 12.79, 14.67], [0.0, 14.21, 15.68], [2.46, 15.63, 16.68], [0.0, 14.21, 18.69], [2.46, 15.63, 19.7], [2.46, 12.77, 20.72], [2.55, 15.65, 22.61], [2.52, 12.74, 23.86], [0.08, 14.35, 24.46], [0.14, 5.07, 43.84], [4.87, 7.92, 43.84], [1.16, 6.71, 43.09], [3.86, 9.56, 43.09], [2.47, 8.04, 43.11], [2.54, 5.19, 43.1], [4.41, 9.47, 41.29], [0.61, 6.63, 41.29], [2.77, 7.57, 39.95], [2.25, 4.73, 39.95], [3.76, 9.01, 39.55], [1.27, 6.17, 39.55], [4.64, 5.28, 38.76], [0.38, 8.12, 38.77], [2.85, 9.24, 37.69], [2.18, 6.39, 37.69], [3.71, 5.5, 36.9], [1.31, 8.34, 36.9], [4.72, 6.92, 36.51], [0.3, 9.77, 36.51], [2.0, 7.82, 35.18], [3.03, 4.98, 35.19], [0.3, 5.88, 33.86], [4.72, 8.73, 33.86], [1.31, 7.31, 33.47], [3.72, 10.15, 33.47], [2.18, 9.26, 32.68], [2.84, 6.42, 32.68], [0.38, 7.53, 31.59], [4.62, 10.37, 31.57], [1.26, 9.47, 30.82], [3.73, 6.65, 30.83], [2.23, 5.23, 30.42], [2.77, 8.12, 30.45], [4.19, 6.29, 29.04], [0.68, 8.98, 29.03], [1.96, 10.92, 27.52], [2.88, 7.95, 27.44], [4.32, 6.46, 27.17], [1.51, 9.09, 27.33], [0.2, 8.16, 26.32], [1.06, 5.73, 27.4], [0.14, 16.44, 43.84], [4.87, 2.23, 43.84], [1.16, 1.03, 43.09], [3.86, 3.87, 43.09], [2.47, 2.35, 43.11], [2.54, 16.56, 43.1], [4.41, 3.79, 41.29], [0.61, 0.94, 41.29], [2.77, 1.88, 39.95], [2.25, 16.1, 39.95], [3.76, 3.32, 39.55], [1.27, 0.48, 39.55], [4.64, 16.65, 38.76], [0.38, 2.44, 38.77], [2.85, 3.55, 37.69], [2.18, 0.71, 37.69], [3.71, 16.87, 36.9], [1.31, 2.66, 36.9], [4.72, 1.24, 36.51], [0.3, 4.08, 36.51], [2.0, 2.14, 35.18], [3.03, 16.35, 35.19], [0.3, 0.2, 33.86], [4.72, 3.04, 33.86], [1.31, 1.63, 33.47], [3.72, 4.47, 33.47], [2.18, 3.58, 32.68], [2.84, 0.74, 32.68], [0.4, 1.85, 31.58], [4.63, 4.68, 31.57], [1.24, 3.78, 30.79], [3.76, 0.94, 30.82], [2.25, 16.65, 30.45], [2.8, 2.4, 30.43], [4.34, 0.45, 29.03], [0.77, 3.42, 28.98], [3.31, 4.97, 26.66], [3.04, 2.37, 27.52], [3.5, 0.55, 27.34], [1.8, 3.87, 27.38], [1.0, 3.36, 25.91], [4.81, 16.68, 26.32], [0.14, 10.76, 43.84], [4.87, 13.6, 43.84], [1.16, 12.4, 43.09], [3.86, 15.24, 43.09], [2.47, 13.72, 43.11], [2.54, 10.88, 43.1], [4.41, 15.15, 41.29], [0.61, 12.31, 41.29], [2.77, 13.25, 39.95], [2.25, 10.41, 39.95], [3.76, 14.69, 39.55], [1.27, 11.85, 39.55], [4.64, 10.96, 38.76], [0.38, 13.8, 38.77], [2.85, 14.92, 37.69], [2.18, 12.07, 37.69], [3.71, 11.18, 36.9], [1.31, 14.03, 36.9], [4.72, 12.61, 36.51], [0.3, 15.45, 36.51], [2.0, 13.5, 35.18], [3.03, 10.67, 35.19], [0.3, 11.57, 33.86], [4.72, 14.41, 33.86], [1.31, 13.0, 33.47], [3.72, 15.84, 33.47], [2.18, 14.95, 32.68], [2.84, 12.1, 32.68], [0.4, 13.21, 31.57], [4.64, 16.05, 31.59], [1.3, 15.17, 30.83], [3.78, 12.3, 30.79], [2.22, 10.93, 30.43], [2.8, 13.77, 30.43], [4.25, 11.94, 28.98], [0.85, 14.79, 29.04], [2.13, 16.46, 27.45], [1.73, 13.52, 26.61], [3.23, 12.39, 27.38], [0.7, 14.97, 27.16], [3.97, 14.25, 27.41], [4.04, 11.86, 25.94]], "relaxed_positions_A": [[2.46, 1.42, 6.56], [4.92, 2.84, 7.66], [0.0, 0.0, 8.66], [4.92, 2.84, 10.66], [0.0, 0.0, 11.66], [2.46, 1.42, 12.66], [0.0, 0.0, 14.67], [2.46, 1.42, 15.68], [0.0, 2.84, 16.68], [2.46, 1.42, 18.69], [0.0, 2.84, 19.7], [0.03, 0.02, 20.65], [0.02, 2.82, 22.75], [0.13, 0.02, 23.62], [2.67, 1.18, 24.83], [0.0, 5.69, 6.56], [2.46, 7.1, 7.66], [2.46, 4.26, 8.66], [2.46, 7.1, 10.66], [2.46, 4.26, 11.66], [4.92, 5.68, 12.66], [2.46, 4.26, 14.67], [0.0, 5.68, 15.68], [2.46, 7.11, 16.68], [0.0, 5.68, 18.69], [2.46, 7.11, 19.7], [2.47, 4.24, 20.77], [2.39, 7.12, 22.64], [2.42, 4.21, 23.84], [4.86, 5.83, 24.48], [2.46, 9.95, 6.56], [4.92, 11.37, 7.66], [0.0, 8.53, 8.66], [4.92, 11.37, 10.66], [0.0, 8.53, 11.66], [2.46, 9.95, 12.66], [0.0, 8.53, 14.67], [2.46, 9.95, 15.68], [0.0, 11.37, 16.68], [2.46, 9.95, 18.69], [0.0, 11.37, 19.7], [4.9, 8.54, 20.66], [4.92, 11.35, 22.75], [4.83, 8.55, 23.62], [2.3, 9.72, 24.82], [0.0, 14.21, 6.56], [2.46, 15.63, 7.66], [2.46, 12.79, 8.66], [2.46, 15.63, 10.66], [2.46, 12.79, 11.66], [4.92, 14.21, 12.66], [2.46, 12.79, 14.67], [0.0, 14.21, 15.68], [2.46, 15.63, 16.68], [0.0, 14.21, 18.69], [2.46, 15.63, 19.7], [2.46, 12.76, 20.77], [2.55, 15.64, 22.64], [2.52, 12.74, 23.86], [0.08, 14.35, 24.48], [0.13, 5.09, 43.83], [4.86, 7.93, 43.82], [1.15, 6.73, 43.07], [3.85, 9.57, 43.07], [2.46, 8.05, 43.09], [2.53, 5.21, 43.09], [4.4, 9.49, 41.27], [0.6, 6.64, 41.27], [2.77, 7.58, 39.94], [2.24, 4.74, 39.94], [3.75, 9.02, 39.53], [1.26, 6.18, 39.53], [4.63, 5.3, 38.75], [0.38, 8.14, 38.75], [2.84, 9.25, 37.67], [2.17, 6.41, 37.67], [3.71, 5.51, 36.88], [1.3, 8.36, 36.88], [4.72, 6.94, 36.49], [0.29, 9.78, 36.49], [1.99, 7.84, 35.17], [3.02, 5.0, 35.17], [0.3, 5.9, 33.84], [4.72, 8.74, 33.85], [1.3, 7.33, 33.45], [3.71, 10.17, 33.46], [2.17, 9.28, 32.66], [2.84, 6.44, 32.66], [0.38, 7.54, 31.57], [4.62, 10.39, 31.56], [1.25, 9.48, 30.79], [3.72, 6.65, 30.8], [2.22, 5.25, 30.41], [2.77, 8.14, 30.44], [4.19, 6.28, 29.04], [0.66, 8.99, 29.02], [1.96, 10.91, 27.52], [2.86, 7.92, 27.46], [4.31, 6.45, 27.14], [1.5, 9.09, 27.31], [0.18, 8.16, 26.32], [1.03, 5.73, 27.39], [0.13, 16.46, 43.83], [4.86, 2.25, 43.82], [1.15, 1.04, 43.07], [3.85, 3.89, 43.07], [2.46, 2.37, 43.09], [2.53, 16.58, 43.09], [4.4, 3.8, 41.27], [0.6, 0.96, 41.27], [2.77, 1.9, 39.94], [2.24, 16.11, 39.94], [3.75, 3.34, 39.53], [1.26, 0.5, 39.53], [4.63, 16.66, 38.75], [0.38, 2.45, 38.75], [2.84, 3.57, 37.67], [2.17, 0.72, 37.67], [3.71, 16.88, 36.88], [1.3, 2.67, 36.88], [4.72, 1.25, 36.49], [0.29, 4.1, 36.49], [1.99, 2.15, 35.17], [3.02, 16.37, 35.17], [0.3, 0.21, 33.84], [4.72, 3.06, 33.85], [1.3, 1.64, 33.45], [3.71, 4.48, 33.46], [2.17, 3.59, 32.66], [2.84, 0.75, 32.66], [0.39, 1.86, 31.56], [4.62, 4.7, 31.56], [1.23, 3.79, 30.78], [3.76, 0.95, 30.79], [2.23, 16.66, 30.44], [2.8, 2.41, 30.41], [4.34, 0.46, 29.02], [0.74, 3.42, 28.98], [3.28, 4.97, 26.65], [3.02, 2.37, 27.52], [3.49, 0.55, 27.31], [1.78, 3.85, 27.37], [0.97, 3.35, 25.92], [4.82, 16.69, 26.32], [0.13, 10.77, 43.83], [4.86, 13.62, 43.82], [1.15, 12.41, 43.07], [3.85, 15.26, 43.07], [2.46, 13.74, 43.09], [2.53, 10.89, 43.09], [4.4, 15.17, 41.27], [0.6, 12.33, 41.27], [2.77, 13.27, 39.94], [2.24, 10.43, 39.94], [3.75, 14.71, 39.53], [1.26, 11.87, 39.53], [4.63, 10.98, 38.75], [0.38, 13.82, 38.75], [2.84, 14.94, 37.67], [2.17, 12.09, 37.67], [3.71, 11.2, 36.88], [1.3, 14.04, 36.88], [4.72, 12.62, 36.49], [0.29, 15.47, 36.49], [1.99, 13.52, 35.17], [3.02, 10.68, 35.17], [0.3, 11.58, 33.84], [4.72, 14.43, 33.85], [1.3, 13.01, 33.45], [3.71, 15.85, 33.46], [2.17, 14.96, 32.66], [2.84, 12.12, 32.66], [0.39, 13.23, 31.56], [4.63, 16.07, 31.57], [1.28, 15.18, 30.8], [3.78, 12.32, 30.78], [2.21, 10.94, 30.41], [2.79, 13.78, 30.42], [4.26, 11.95, 28.98], [0.82, 14.79, 29.03], [2.14, 16.44, 27.47], [1.74, 13.51, 26.61], [3.22, 12.38, 27.37], [0.69, 14.97, 27.13], [3.97, 14.25, 27.41], [4.04, 11.86, 25.93]], "largest_force_eV_per_A": 0.012}, "notes_on_the_results": {"warnings": ["The joined cell has rearranged, moving an atom of O in Nb₂O₅ by 2.0 Å, and another search could end elsewhere."]}, "run_times": ["structure search with the learned potential PET-MAD and D3 (186 atoms): 500 s on 16 vCPUs (AMD EPYC).", "r²SCAN+rVV10 potentials and edges of a bulk crystal in our DFT code, 2 runs (3 to 14 atoms): 4 to 8 s each on 16 vCPUs (AMD EPYC, Intel Xeon).", "HSE06 band edges of a bulk crystal in our DFT code, 2 runs (3 to 14 atoms): 5 to 19 s each on 16 vCPUs (AMD EPYC, Intel Xeon).", "r²SCAN+rVV10 relaxation of a slab in our DFT code, 3 runs (60 to 186 atoms): 30 to 732 s each on 16 vCPUs (AMD EPYC, Intel Xeon).", "r²SCAN+rVV10 single point of a slab in our DFT code, 3 runs (60 to 186 atoms): 23 to 239 s each on 16 vCPUs (AMD EPYC, Intel Xeon)."]}